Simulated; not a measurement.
{"property": "energy of a planar fault in a random alloy", "host": "Au", "host_structure": "fcc", "alloy": "Au(1−x)In(x) at x = 0.083", "fault": "midpoint of the slip by 1/6[1 1 -2] on (1 1 1)", "series": ["The midpoint of the slip by 1/6[1 1 -2] on (1 1 1) in fcc Au(1−x)In(x)", "The midpoint of the slip by 1/6[1 1 -2] on (1 1 1) in fcc Au with a guest on a twelfth of the sites of Au"], "definition": "The energy is the excess over the same cell before it slips, for each unit of area. The midpoint lies at or near the top of the slip's barrier. It's the mean over six planes, each slipped in turn, with no atoms changing places, and so with no segregation. The alloy is taken as random, in the host's structure, and needn't be stable so.", "method": "r²SCAN, with plane waves and PAW, in a leaning periodic cell of 72 atoms with no vacuum, and one fault in its 14 Å. The cell is a special quasirandom one of our own making, with as many guests in each plane, annealed so that their pairs, and the changes in those on slipping, are near a random alloy's. Its volume and atoms were relaxed. After each slip the atoms and the cell's height relaxed again, with each atomic plane's centre held sideways. The plane waves faded out smoothly about a cutoff of 420 eV, with Gaussian smearing of 0.2 eV, and energies are taken to zero width. It was relaxed on 3×3×2 k-points, and its energy is on 5×5×4. The DFT code's search for lower electronic states ran on each final structure, on the coarser mesh, and included magnetic ones. PBEsol and RPBE repeated every slip as single points on r²SCAN's structures, at 330 and 330 eV. The structures were scaled by 0.990 for PBEsol and 1.018 for RPBE, which brings the pure host to that functional's own volume. There is no spin–orbit coupling, and no vibration or temperature. r²SCAN took 3 such cells, from different seeds, and the energy is their mean. The other methods took the first alone, and add r²SCAN's change from that to the mean. The details below are the first's.", "known_errors": "The energy of slip hasn't been checked against measurements. Denser k-meshes moved three metallic alloys' energies by about 2 mJ/m² or less, which is up to a third of a small one. Six pure metals in this short cell were within 3 mJ/m² of their own records, which is 16% for Ag. Dilute cells from different seeds can be alike, and then understate the error. ", "fault_energy_mJ_per_m2": {"r2SCAN": 51.3, "PBEsol": 60.4, "RPBE": 42.5}, "agreement": "The methods agree on the sign. They span 17.9, or 35% of their mean size.", "by_cell_r2SCAN_mJ_per_m2": [51.0, 51.8, 51.0], "by_slip_mJ_per_m2": {"r2SCAN": [59.7, 27.7, 54.6, 57.7, 52.8, 53.6], "PBEsol": [70.5, 35.1, 63.4, 67.6, 61.1, 63.0], "RPBE": [50.0, 22.5, 45.0, 48.3, 42.9, 44.5]}, "standard_deviation_of_single_slips_r2SCAN_mJ_per_m2": 11.7, "at_the_fault_r2SCAN": {"on_the_coarser_mesh_mJ_per_m2": 62.4, "expansion_along_the_normal_ang": 0.09, "bonds_across_a_plane": {"Au–Au": {"count": 20.5, "mean_ang": 2.88}, "Au–In": {"count": 4.2, "mean_ang": 2.921}, "In–In": {"count": 0.2, "mean_ang": 3.044}}}, "before_the_slip_r2SCAN": {"a_ang": 4.146, "a_over_the_host's": 1.0052, "bonds_in_the_cell": {"Au–Au": {"count": 362.0, "mean_ang": 2.931}, "Au–In": {"count": 68.0, "mean_ang": 2.932}, "In–In": {"count": 2.0, "mean_ang": 3.094}}, "mean_bader_charges_e": {"Au": -0.08, "In": 0.92}, "cell_ang": [[8.795, -5.078, 0.0], [0.0, 10.156, 0.0], [0.0, 0.0, 14.363]], "atoms_ang": ["Au 1.442 0.845 1.206", "Au 2.935 3.376 1.172", "In 4.398 0.853 1.207", "Au 5.866 3.377 1.165", "Au 7.344 0.849 1.207", "Au 0.004 8.464 1.197", "Au 1.472 5.923 1.189", "Au 2.940 -1.673 1.213", "Au 4.403 5.927 1.189", "Au 5.856 -1.676 1.217", "Au 7.327 -4.233 1.194", "Au -0.006 3.384 1.201", "Au 2.932 1.633 3.588", "Au 4.402 4.199 3.568", "Au 5.856 1.652 3.595", "Au 7.328 4.203 3.568", "Au -0.004 6.749 3.574", "Au 1.451 -0.880 3.607", "Au 2.920 6.725 3.570", "In 4.395 -0.953 3.725", "Au 5.884 -3.422 3.576", "Au 7.340 -0.873 3.606", "Au 0.001 1.670 3.590", "Au 1.468 4.195 3.570", "Au -0.001 -0.013 5.970", "Au 1.453 2.519 5.976", "Au 2.917 -0.010 6.025", "Au 4.400 2.521 5.979", "Au 5.875 -0.025 6.016", "Au 7.345 2.522 5.961", "Au 0.001 5.059 5.975", "Au 1.464 7.599 5.989", "In 2.918 5.046 5.956", "Au 4.397 -2.588 6.044", "Au 5.874 5.047 5.959", "Au 7.327 -2.566 5.989", "Au 1.439 0.835 8.377", "Au 2.918 3.363 8.364", "Au 4.396 0.841 8.382", "In 5.887 3.369 8.362", "Au 7.347 0.846 8.372", "Au 0.007 8.466 8.373", "Au 1.474 5.931 8.374", "Au 2.929 -1.680 8.411", "Au 4.407 5.926 8.379", "Au 5.868 -1.688 8.402", "Au 7.321 -4.235 8.375", "Au -0.017 3.378 8.373", "Au 2.909 1.690 10.759", "Au 4.400 4.284 10.729", "Au 5.876 1.696 10.748", "Au 7.340 4.258 10.767", "Au 0.011 6.791 10.786", "Au 1.457 -0.833 10.783", "Au 2.929 6.803 10.784", "Au 4.396 -0.833 10.776", "Au 5.872 -3.345 10.788", "Au 7.329 -0.831 10.783", "Au -0.008 1.708 10.777", "In 1.446 4.256 10.763", "Au 0.009 0.026 13.172", "Au 1.450 2.567 13.164", "Au 2.944 0.050 13.170", "In 4.414 2.650 13.055", "Au 5.858 0.045 13.171", "Au 7.351 2.574 13.153", "Au -0.013 5.102 13.183", "Au 1.474 7.660 13.185", "Au 2.917 5.128 13.163", "Au 4.397 -2.506 13.170", "Au 5.882 5.129 13.162", "Au 7.319 -2.511 13.186"]}, "run_times": ["r²SCAN relaxation of the perfect crystal, in the DFT code (1 atoms): 12 s on 8 vCPUs (AMD EPYC).", "r²SCAN relaxation and single point of the perfect alloy, in the DFT code, 3 runs (72 atoms): 1,346 to 1,548 s each on 16 vCPUs (AMD EPYC 9755).", "r²SCAN relaxation and single point of the alloy, slipped on one plane, in the DFT code, 18 runs (72 atoms): 530 to 2,501 s each on 16 vCPUs (AMD EPYC, AMD EPYC 9755, Intel Xeon).", "PBEsol search for the perfect crystal's volume, in the DFT code (1 atoms): 5 s on 8 vCPUs (AMD EPYC).", "PBEsol single points on r²SCAN's structures, in the DFT code, 7 runs (72 atoms): 211 to 664 s each on 16 vCPUs (AMD EPYC, AMD EPYC 9755, Intel Xeon, Intel Xeon Platinum 8259CL, Intel Xeon Platinum 8488C).", "RPBE search for the perfect crystal's volume, in the DFT code (1 atoms): 5 s on 8 vCPUs (AMD EPYC).", "RPBE single points on r²SCAN's structures, in the DFT code, 7 runs (72 atoms): 187 to 647 s each on 16 vCPUs (AMD EPYC, Intel Xeon)."]}